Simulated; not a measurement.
{"material": "Fd-3m TiW(110) [bcc (110)] on P-4m2 CdZnTe₂(100) [zincblende (110)]", "family": "metals on semiconductors and insulators", "design": {"substrate": "CdZnTe2", "film": "TiW", "fit": 1}, "method": "One abrupt interface between two stoichiometric slabs in vacuum, at 0 K, with the film strained to the substrate. Indices are on the axes of each space group's standard setting. Each crystal was relaxed beforehand in r²SCAN+rVV10 in VASP. The learned potential PET-MAD ranked its faces and endings, and with D3 chose the arrangement, and but for magnetic metals and some other magnets set the film's thinning and inner displacements and each slab's far face, which DFT holds as they are. r²SCAN+rVV10 in our DFT code (PAW, 480 eV, dipole correction) relaxed up to 6 Å on each side of the interface, and the same atoms of each slab alone, for up to three pairs of endings. The values are those of the pair with the highest work of separation less the cost of its two cuts, which is the potential's less what the bare slabs gain in DFT. Band edges are those of the unstrained bulk crystals in HSE06, plus any spin–orbit shift from r²SCAN in VASP, lined up by the atoms' potentials in each slab's middle, and followed to the interface along any field there.", "check_against_measurements": {"summary": "The barriers were compared with published measurements on 249 pairs, whatever face was measured and with a pair's two barriers related by its measured gap, and were 0.45 eV off for electrons and 0.53 for holes (root mean square), with the largest misses on wide gaps. Their differences between two substrates under one metal beat predicting none, though for electrons only narrowly without the gaps of over 5 eV, but those between two metals on one substrate didn't: they were 0.44 eV off against 0.38, though 70% of those measured at 0.2 eV or more had the right sign. The works were compared with those of 62 pairs, mostly from liquid drops on ceramics or glass and then raised by 28% (the median by which the solid metals' calculated surface energies exceed their liquids' measured surface tensions), and were 0.76 J/m² too high on average, most of all on nitrides, SiC and diamond, and their differences were worse than predicting none (1.04 against 0.54 J/m²). The dipole is unchecked. Where two metals' barriers were calculated to differ by 0.65 eV or more, the measured difference was typically a third of that, so a ranking of metals is the calculation's, and may not hold in real contacts. The 25 electron barriers that were calculated at 0.6 eV or less, with 1.5 eV or more for holes, were 0.5 eV too low on average. About a fifth of the library was added after this comparison: most of its magnets, ordered alloys and semimetals, every crystal of over 24 atoms, and those with Pr, Nd or a noble gas. Eleven electron barriers with those metals, seven of them Cr's, were then 0.77 eV off, or 0.43 without Cr on BN, which was 2.2 eV too low. Three more were stopped unfinished.", "properties": {"electron barrier": {"bar": "missed, with an error in a change of substrate of 0.63 eV, against a bar of 0.40 and 1.31 for predicting no change", "least_change_taken_as_resolved": "0.65 eV"}, "hole barrier": {"bar": "missed, with an error in a change of substrate of 0.80 eV, against a bar of 0.40 and 1.71 for predicting no change", "least_change_taken_as_resolved": "0.8 eV"}}, "failed": {"a barrier's change between two metals on one substrate": "an error of 0.44 eV, against a bar of 0.40 and 0.38 for predicting no change", "work of separation": "an error in a change of 1.04 J/m², against a bar of 0.45 and 0.54 for predicting no change"}}, "known_limit": "Against measurements of liquid metals on crystals with a gap, this method's works of separation did worse than predicting no change. They are those of ideal, clean faces, and can be many times the measured ones, above all on diamond, SiC and nitrides.", "warnings": ["Under this face, CdZnTe₂'s ordered cell has planes with unlike shares of Cd and Zn, where a random alloy's are alike. So its bare levels and the values belong to this ordering and ending, and needn't be the alloy's.", "CdZnTe₂ is a small ordered cell, which stands for a crystal whose mixed atoms are usually disordered. Its gap and band edges may differ from a random one's by a few tenths of an eV.", "TiW is a small ordered cell, which stands for a crystal whose mixed atoms are usually disordered.", "Nothing tests how far the two crystals would react in time, or whether this interface could be grown. Other faces, endings or oxygen contents can give very different values."], "caution": "Some of these results are doubtful; see the notes after them.", "substrate": {"formula": "CdZnTe2", "space_group": "P-4m2", "lattice_lengths_A": [4.431, 4.431, 6.381], "face": "(100)", "cells_in_the_ending": 1, "outer_planes_before_relaxing": "ZnTe, CdTe at 2.2 Å", "on_the_relaxed_bare_face": "each element's outermost atom lies at a depth of 0.0 Å for Te, 0.8 Å for Zn and 2.3 Å for Cd", "hse06_gap_eV": 1.53, "r2scan_rvv10_gap_without_spin_orbit_coupling_eV": 1.36, "spin_orbit_coupling_included": true, "bare_ionisation_energy_eV": 5.42, "bare_electron_affinity_eV": 3.89}, "film": {"formula": "TiW", "space_group": "Fd-3m", "lattice_lengths_A": [6.341, 6.341, 6.341], "face": "(110)", "cells_in_the_ending": 1, "outer_planes_before_relaxing": "Ti₂W₂, Ti₂W₂ at 2.2 Å", "on_the_relaxed_bare_face": "each element's outermost atom lies at a depth of 0.0 Å for Ti and 0.2 Å for W", "note": "The lattice lengths are the unstrained crystal's, and the bare levels the strained film's.", "bare_work_function_eV": 4.66}, "fit": "1 cell of TiW(110) on 1 of CdZnTe₂(100), with [1-10] along [010], in 28.3 Å² and 44 atoms; the film is strained by +0.6% and −1.2% in the plane and +0.3% along its normal", "values": {"electron_barrier_eV": 0.05, "hole_barrier_eV": 1.48, "work_of_separation_J_per_m2": 2.18, "shortest_distance_across_A": 2.58, "interface_dipole_eV": 0.73}, "standard_errors": {"work_of_separation_J_per_m2": 0.03, "electron_barrier_eV": 0.2, "hole_barrier_eV": 0.2, "interface_dipole_eV": 0.22, "shortest_distance_across_A": 0.07}, "definitions": {"electron_barrier_eV": "The substrate's conduction edge less the Fermi level.", "hole_barrier_eV": "The Fermi level less the substrate's valence edge.", "work_of_separation_J_per_m2": "The energy to part the interface into two relaxed slabs, with the film still strained.", "shortest_distance_across_A": "The shortest distance between an atom of the substrate and one of the film.", "interface_dipole_eV": "How far joining raises the film's levels against the substrate's, from where a common vacuum level puts them.", "standard_errors": "Rough allowances for tied endings, a field in a slab, charge in r²SCAN's bands or a semimetal's gap on the k-mesh. They aren't statistical, and leave out the method's own error."}, "search": ["the learned potential PET-MAD, with D3's dispersion, relaxed 32 placings of 2 pairs of endings, and has a work of separation of 2.17 J/m² for this one", "CdZnTe₂ ends, before relaxing and in one cell of its face, in ZnTe, CdTe at 2.2 Å", "TiW ends, before relaxing and in one cell of its face, in Ti₂W₂, Ti₂W₂ at 2.2 Å", "CdZnTe₂'s indices are on its ordered cell's axes, and its (100) is the (110) face of its parent zincblende", "TiW's indices are on its ordered cell's axes, and its (110) is the (110) face of its parent bcc"], "other_endings": ["in the same DFT with CdZnTe₂ ending in CdTe, ZnTe at 2.2 Å, which ranks 0.06 J/m² behind: electron barrier −0.02 eV, hole barrier 1.55 eV, dipole +0.90 eV and work of separation 2.12 J/m², with a bare ionisation energy of 5.32 eV for CdZnTe₂ and W–Cd nearest across (its joined cell's furthest atom, of Cd, moved 0.43 Å; less sure, for charge in r²SCAN's own bands and a negative barrier)", "another pair of endings ties with the first, in this ranking or in the potential's alone, so its values could have come first"], "bonding": "shortest distance across 2.58 Å (W–Zn, the film's atom first); contacts within 1.17 times their covalent radii and 0.7 Å of both atoms' shortest: W–Zn 3.5 per nm² at 2.58 Å, W–Te 3.5 per nm² at 2.75 Å, Ti–Te 10.6 per nm² at 2.83–3.02 Å, Ti–Zn 10.6 per nm² at 2.83–2.99 Å", "structure": {"cell_A": [[4.431, 0.0, 0.0], [0.0, 6.381, 0.0], [0.0, 0.0, 48.0]], "symbols": "Cd Te Zn Te Cd Te Zn Te Cd Te Zn Te Cd Te Zn Te Cd Te Zn Te Ti Ti W W Ti Ti W W Ti Ti W W Ti Ti W W Ti Ti W W Ti Ti W W", "substrate_atoms": 20, "positions_from_the_learned_potential_A": [[4.43, 5.92, 7.91], [2.21, 4.46, 7.19], [2.21, 3.23, 9.5], [4.43, 1.75, 9.56], [0.0, 0.0, 11.76], [2.22, 4.65, 11.76], [2.22, 3.19, 13.98], [0.0, 1.73, 13.98], [0.0, 0.0, 16.19], [2.22, 4.65, 16.19], [2.22, 3.19, 18.41], [0.0, 1.73, 18.41], [0.0, 0.0, 20.62], [2.22, 4.65, 20.62], [2.22, 3.18, 22.79], [0.0, 1.74, 22.84], [0.01, 6.34, 24.96], [2.23, 4.63, 25.03], [2.21, 3.71, 27.46], [4.43, 1.54, 27.37], [0.01, 4.91, 40.81], [2.23, 0.18, 40.81], [2.23, 3.33, 40.62], [0.01, 1.75, 40.63], [2.23, 1.74, 38.52], [0.01, 3.35, 38.52], [0.01, 0.14, 38.56], [2.23, 4.95, 38.56], [0.01, 4.94, 36.3], [2.23, 0.15, 36.3], [2.23, 3.34, 36.3], [0.01, 1.75, 36.3], [2.22, 1.76, 34.04], [0.01, 3.33, 34.05], [0.01, 0.16, 34.06], [2.22, 4.93, 34.06], [0.0, 4.9, 31.86], [2.21, 0.19, 31.83], [2.22, 3.31, 31.78], [0.0, 1.76, 31.76], [2.22, 1.68, 29.43], [0.0, 3.43, 29.49], [0.0, 0.08, 29.66], [2.22, 4.98, 29.74]], "relaxed_positions_A": [[4.43, 5.92, 7.91], [2.21, 4.46, 7.19], [2.21, 3.23, 9.5], [4.43, 1.75, 9.56], [0.0, 0.0, 11.76], [2.22, 4.65, 11.76], [2.22, 3.19, 13.98], [0.0, 1.73, 13.98], [0.0, 0.0, 16.19], [2.22, 4.65, 16.19], [2.22, 3.19, 18.41], [0.0, 1.73, 18.41], [0.0, 0.0, 20.62], [2.22, 4.65, 20.62], [2.22, 3.18, 22.82], [0.0, 1.72, 22.84], [0.01, 6.33, 25.01], [2.22, 4.64, 25.03], [2.22, 3.73, 27.5], [4.44, 1.6, 27.37], [0.01, 4.9, 40.8], [2.22, 0.16, 40.8], [2.23, 3.32, 40.62], [0.0, 1.74, 40.62], [2.22, 1.73, 38.52], [0.01, 3.33, 38.52], [0.01, 0.12, 38.56], [2.22, 4.93, 38.56], [0.01, 4.92, 36.29], [2.22, 0.14, 36.29], [2.22, 3.33, 36.29], [0.01, 1.73, 36.29], [2.22, 1.74, 34.04], [0.01, 3.32, 34.04], [0.01, 0.15, 34.06], [2.22, 4.92, 34.05], [0.01, 4.9, 31.88], [2.22, 0.18, 31.86], [2.22, 3.31, 31.8], [0.01, 1.74, 31.78], [2.22, 1.65, 29.42], [0.01, 3.47, 29.49], [0.01, 0.05, 29.64], [2.22, 5.0, 29.74]], "largest_force_eV_per_A": 0.024}, "notes_on_the_results": {"warnings": ["The Fermi level has reached r²SCAN's own conduction band, whose carriers hold it back, so the barriers are less sure. The edges are read just behind the relaxed atoms."]}, "run_times": ["structure search with the learned potential PET-MAD and D3 (44 atoms): 115 s on 16 vCPUs (AMD EPYC).", "r²SCAN+rVV10 potentials and edges of a bulk crystal in our DFT code (4 atoms): 5 s on 16 vCPUs (AMD EPYC).", "HSE06 band edges of a bulk crystal in our DFT code (4 atoms): 8 s on 16 vCPUs (AMD EPYC).", "r²SCAN+rVV10 relaxation of a slab in our DFT code, 5 runs (20 to 44 atoms): 21 to 136 s each on 16 vCPUs (AMD EPYC).", "r²SCAN+rVV10 single point of a slab in our DFT code, 5 runs (20 to 44 atoms): 24 to 128 s each on 16 vCPUs (AMD EPYC, Intel Xeon)."]}